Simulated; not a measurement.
{"series": "Adsorption of OH on amorphous HfO₂", "what_changes": "how the surface is ended", "about": "These values are gathered from the members' own records, and the series may have further members that aren't given here. A pair of members is compared in the methods that have both. The methods disagree on it if two put it in opposite orders, each by more than any stated margin, and it's otherwise too close to tell if one is within that margin. Signs are counted likewise. A percentage is null where the mean size is within the margin. Agreement between methods doesn't show that they're right.", "quantities": [{"quantity": "adsorption energy, in eV", "methods_and_checks": ["Plane-wave PAW DFT, with one adsorbate in a periodic slab's cell. A learned potential proposed the poses, r²SCAN+rVV10 relaxed the best, and the other functionals took its lowest structure, which they relaxed again on metals and left as it was elsewhere, so another form may be lower in them. Each value is for the lowest structure found in which the adsorbate stays whole, counted from the clean slab and the free adsorbate, and is negative for binding. A member that reacted in every start, or in effect in its lowest structure, is missing. Reactions weren't searched for and no barrier was calculated, so a member with no remark on a lower product may be only metastable too. Members can also differ in their cell, as each one's coverage shows, and unlike surfaces in their slab's thickness and in how fully they're ended."], "members": [{"member": "bare amorphous HfO₂", "note": "0.8 per nm²; O bonded to the surface's Hf at 1.92 Å; its class is unchecked against measurements", "r²SCAN+rVV10": -2.06, "rev-vdW-DF2": -2.16, "RPBE-D3": -1.83, "HSE06-D3": -1.81, "ωB97M-V": -1.71}, {"member": "amorphous HfO₂ with 6.7 F per nm²", "note": "0.8 per nm²; O bonded to the surface's Hf at 2.15 Å, with 1 Hf–F bond of the slab opened, reaching below the outermost atoms; counted from a metastable form of the clean slab; its class is unchecked against measurements", "r²SCAN+rVV10": -1.82, "rev-vdW-DF2": -1.89, "RPBE-D3": -1.61, "HSE06-D3": -1.58, "ωB97M-V": -1.47}, {"member": "amorphous HfO₂ with 6.7 OH per nm²", "note": "0.8 per nm²; O bonded to the surface's Hf at 2.22 Å, reaching below the outermost atoms; its class is unchecked against measurements", "r²SCAN+rVV10": -1.65, "rev-vdW-DF2": -1.7, "RPBE-D3": -1.32, "HSE06-D3": -1.37, "ωB97M-V": -1.37}], "agreement": {"margin": 0.05, "all methods": {"on_each_member's_sign": {"agree": 3, "disagree": 0}, "on_each_pair's_order": {"agree": 3, "disagree": 0}}, "rev-vdW-DF2 against r²SCAN+rVV10": {"on_each_member's_sign": {"agree": 3, "disagree": 0}, "on_each_pair's_order": {"agree": 3, "disagree": 0}, "mean_difference": -0.0733, "mean_absolute_difference_as_percent_of_the_mean_size": 4.0, "mean_absolute_difference_in_changes_between_members_as_percent_of_their_mean_size": 12.2}, "RPBE-D3 against r²SCAN+rVV10": {"on_each_member's_sign": {"agree": 3, "disagree": 0}, "on_each_pair's_order": {"agree": 3, "disagree": 0}, "mean_difference": 0.257, "mean_absolute_difference_as_percent_of_the_mean_size": 13.9, "mean_absolute_difference_in_changes_between_members_as_percent_of_their_mean_size": 29.3}, "HSE06-D3 against r²SCAN+rVV10": {"on_each_member's_sign": {"agree": 3, "disagree": 0}, "on_each_pair's_order": {"agree": 3, "disagree": 0}, "mean_difference": 0.257, "mean_absolute_difference_as_percent_of_the_mean_size": 13.9, "mean_absolute_difference_in_changes_between_members_as_percent_of_their_mean_size": 9.8}, "ωB97M-V against r²SCAN+rVV10": {"on_each_member's_sign": {"agree": 3, "disagree": 0}, "on_each_pair's_order": {"agree": 3, "disagree": 0}, "mean_difference": 0.327, "mean_absolute_difference_as_percent_of_the_mean_size": 17.7, "mean_absolute_difference_in_changes_between_members_as_percent_of_their_mean_size": 17.1}}}]}